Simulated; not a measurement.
{"formula": "LaCmS3", "space_group": "Pnma", "property": "altermagnetism and spin splitting", "method": {"name": "r²SCAN", "program": "dft", "known_error": "Its classing of a given order agreed with a second analysis for all 137 antiferromagnets in our tests, so it is as sure as the calculated order and structure."}, "notes": ["These values belong to the calculated collinear order, which may well not be the real one, and another order would have others.", "The values leave out spin–orbit coupling.", "The remaining notes are on the crystal's structure and ground state.", "Nearly all the compounds of Cm from which the hull is built are copies of like elements' compounds, so a missing competing phase is likelier than usual.", "The gap in r²SCAN is typically 20 to 30% too narrow, by our tests.", "r²SCAN can choose the wrong magnetic order, or give one to a crystal that really has none."], "values": {"is_altermagnet": false, "largest_spin_moment_within_a_sphere_μB": 6.7, "best_other_order_less_best_altermagnet_meV_per_magnetic_atom": -7.2}, "structure": {"cell": {"a": 7.527, "b": 4.098, "c": 15.645}, "sites": [["La", "4c", 0.1437, 0.25, 0.2015], ["Cm", "4c", 0.2674, 0.25, 0.9559], ["S", "4c", 0.0126, 0.25, 0.3945], ["S", "4c", 0.1495, 0.25, 0.7829], ["S", "4c", 0.3728, 0.25, 0.5629]], "relaxed_in": "r²SCAN", "starting_structure": "a guess, made by putting other elements into another crystal's structure, with its cell estimated from like compounds, by learned potentials and a fit to DFT's volumes"}, "ground_state": {"method": "r²SCAN", "program": "dft", "energy_above_hull_meV_per_atom": 0, "magnetic_order": "antiferromagnetic"}, "notes_on_the_results": {"notes": ["In the calculated order, spins are opposed in all of the Cm–Cm pairs at 4.10 Å and in half at 4.29 Å. The real crystal's pattern can be another.", "It isn't an altermagnet, since a translation takes one spin's atoms to the other's, which makes the two spins' bands the same at every k-point. Of the orders that were searched, the best altermagnet lies 7.2 meV per Cm higher. That compares the best order of each sort on the structure and k-points of the search's rougher runs, and so leaves out what each gains by relaxing."]}}